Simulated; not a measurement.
{"formula": "Li2PdP4O12", "space_group": "P-1", "property": "effective masses", "method": {"name": "r²SCAN without spin–orbit coupling or phonons, as the bare bands' conductivity masses, averaged over each edge's carriers at 300 K", "program": "The DFT code and BoltzTraP2 26.3.1"}, "notes": ["A carrier's mass is the harmonic mean over directions.", "The distance to the next band is the least at one k-point, among the states within 0.1 eV of the edge.", "A density-of-states mass gives the effective density of states at 300 K, and can lie under the conductivity mass where a band isn't parabolic.", "Values are capped at 50 mₑ. A heavier mass is only rough, and the interpolation's noise can make it far too light.", "Coordinates of k are in the reciprocal axes of the conventional cell.", "The remaining notes are on the crystal's structure and ground state.", "In our tests on compounds of Rh, Ir, Pd, Pt or Au with oxygen or a halogen, the gap in r²SCAN was typically 30 to 50% narrower than HSE06's, which may itself be too wide."], "caution": "Some of these results are doubtful; see the notes after them.", "structure": {"cell": {"a": 5.218, "b": 6.974, "c": 7.1, "alpha": 108.27, "beta": 94.09, "gamma": 106.17}, "sites": [["Li", "2i", 0.354, 0.2823, 0.4336], ["Pd", "1a", 0, 0, 0], ["P", "2i", 0.132, 0.5722, 0.7723], ["P", "2i", 0.3246, 0.7873, 0.2082], ["O", "2i", 0.0468, 0.6649, 0.2606], ["O", "2i", 0.0532, 0.2912, 0.2029], ["O", "2i", 0.2891, 0.9936, 0.1992], ["O", "2i", 0.2982, 0.5612, 0.6122], ["O", "2i", 0.3242, 0.6403, 0.9836], ["O", "2i", 0.4361, 0.1932, 0.6575]], "relaxed_in": "r²SCAN", "starting_structure": "a guess, made by putting other elements into another crystal's structure, and relaxing or resizing it with learned potentials"}, "values": {"electron_mass_mₑ": 27, "electron_masses_by_direction_mₑ": {"at 16° from [1−10]": 12, "at 14° from the normal to the ab plane": "over 50", "at 26° from [110]": "over 50"}, "electron_density_of_states_mass_mₑ": 21, "effective_density_of_conduction_states_at_300_K_per_cm3": 2.4e+21, "conduction_bottom_at": "zone-boundary point k = (0.5, 0, −0.5)", "distance_to_the_next_conduction_band_eV": 2.83, "hole_mass_mₑ": 11, "hole_masses_by_direction_mₑ": {"at 8° from b": 4.5, "at 13° from the normal to the bc plane": 22, "normal to the ab plane": "over 50"}, "hole_density_of_states_mass_mₑ": 11, "effective_density_of_valence_states_at_300_K_per_cm3": 9.3e+20, "valence_top_at": "zone-boundary point k = (0, 0, 0.5)", "distance_to_the_next_valence_band_eV": 0.03}, "ground_state": {"method": "r²SCAN", "program": "dft", "energy_above_hull_meV_per_atom": 0, "magnetic_order": "none"}, "notes_on_the_results": {"notes": ["Electrons, whose edge lies at the zone-boundary point k = (0.5, 0, −0.5): 11.6 mₑ at 16° from [1−10], 55 at 14° from the normal to the ab plane and 160 at 26° from [110], with a harmonic mean of 27.2. Their density-of-states mass, with all bands and valleys, is 21.1 mₑ. At the edge's own wavevector, the next band lies 4.83 eV higher. Among the states within 0.1 eV of the edge, that vertical distance falls to about 2.83 eV.", "Holes, whose edge lies at the zone-boundary point k = (0, 0, 0.5): 4.54 mₑ at 8° from b, 21.5 at 13° from the normal to the bc plane and 400 normal to the ab plane, with a harmonic mean of 11.1. Their density-of-states mass, with all bands and valleys, is 11.1 mₑ. At the edge's own wavevector, the next band lies 0.17 eV lower. Among the states within 0.1 eV of the edge, that vertical distance falls to about 0.03 eV.", "The gap of these bands, 2.31 eV, is well under HSE06's with spin–orbit coupling, 4.03, so their edges may be other states than the real ones, or have other shapes."], "on_the_method": {"known_error": "We have no test on bands as narrow as its electrons' and holes', whose masses depend strongly on the functional, and whose real carriers often hop as small polarons."}}, "run_times": {"this_property": ["r²SCAN single point with band energies, 4 runs (19 atoms, 45 k-points): from 10 s (bands at 122 k-points) to 23 s (bands at 320 k-points) on 16 vCPUs, summing to 53 s.", "r²SCAN single point with band energies (19 atoms, 45 k-points, bands at 1 k-point): 14 s on 4 vCPUs (Intel Xeon).", "BoltzTraP2, band interpolation and Boltzmann transport (19 atoms, 4 bands, 385 irreducible k-points): 5 s on 4 vCPUs (AMD EPYC).", "Together these used 15 vCPU-minutes."]}}